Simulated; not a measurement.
{"series": "Pairs of Ta on a site of Hf with a defect on a site of O in polar Hf0.5Zr0.5O2 with its cations ordered, at the charge +3", "what_changes": "the partner", "about": "These values are gathered from the members' own records, and the series may have further members that aren't given here. A pair of members is compared in the methods that have both. The methods disagree on it if two put it in opposite orders, each by more than any stated margin, and it's otherwise too close to tell if one is within that margin. Signs are counted likewise. A percentage is null where the mean size is within the margin. Agreement between methods doesn't show that they're right.", "quantities": [{"quantity": "the relaxation volume with the Fermi level tied to the conduction band's edge, in Å³", "methods_and_checks": ["Plane-wave PAW DFT, from supercells' stresses, with each method on its own lattice. Against measurements, and as a share of their mean size, HSE06 missed the volumes of 12 dopants in Si, Ge, GaAs and diamond by 20% on average, the pressure shifts of 16 levels in Si, Ge, GaAs and InP by 19%, and the traceless dipoles of 6 defects in Si and diamond by 26%, with every clear sign right. Most of those levels' shifts are largely the band's own. No other host was checked, and so no oxide or nitride."], "members": [{"member": "C on a site of O", "HSE06": 9.9, "DD-r²SCAN": 10.5, "r²SCAN": 10.8}, {"member": "a vacancy of O", "HSE06": 5.4, "DD-r²SCAN": 6.1, "r²SCAN": 6.1}], "agreement": {"margin": 0.7, "all methods": {"on_each_member's_sign": {"agree": 2, "disagree": 0}, "on_each_pair's_order": {"agree": 1, "disagree": 0}}, "DD-r²SCAN against HSE06": {"on_each_member's_sign": {"agree": 2, "disagree": 0}, "on_each_pair's_order": {"agree": 1, "disagree": 0}, "mean_difference": 0.65, "mean_absolute_difference_as_percent_of_the_mean_size": 8.5, "mean_absolute_difference_in_changes_between_members_as_percent_of_their_mean_size": 2.2}, "r²SCAN against HSE06": {"on_each_member's_sign": {"agree": 2, "disagree": 0}, "on_each_pair's_order": {"agree": 1, "disagree": 0}, "mean_difference": 0.8, "mean_absolute_difference_as_percent_of_the_mean_size": 10.5, "mean_absolute_difference_in_changes_between_members_as_percent_of_their_mean_size": 4.4}}}]}